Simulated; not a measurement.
{"series": "Al clusters on bare RuAl(110)", "what_changes": "the number of atoms", "about": "These values are gathered from the members' own records, and the series may have further members that aren't given here. A pair of members is compared in the methods that have both. The methods disagree on it if two put it in opposite orders, each by more than any stated margin, and it's otherwise too close to tell if one is within that margin. Signs are counted likewise. A percentage is null where the mean size is within the margin. Agreement between methods doesn't show that they're right.", "quantities": [{"quantity": "binding of the last atom, against a lone adatom, in eV", "methods_and_checks": ["Slab DFT in our DFT code, on the lowest flat and heaped clusters that a search with learned potentials and DFT found. Each semilocal method relaxed those, and any hybrid's or VASP's values are single points. A positive binding is a gain. One that breaks or much stretches a bond of the slab counts as reacted, and is used only where no other was found, or where most clusters react. A cluster is heaped if an atom sits on top of others, or stands over 1.2 Å above one and clearly further from the slab, so an upright one counts. Any other is called flat, and can be tilted, puckered or even three-dimensional. Either may be a saddle. This method missed our own marks against measurements. In r²SCAN+rVV10, dimers' binding on metals had a median error of 47% (0.09 eV; always guessing the measured median gives 34%), too strong in 6 of 14, with the right sign in 10 of 11 changes over 0.1 eV. Lone atoms' binding, nearly all on metals, had a median error of 26% (0.53 eV; always guessing the measured median gives 15%), too strong in 21 of 26, with the right sign in 48 of 62 changes over 0.1 eV. Whether the flat cluster of six is the lower gave the observed wetting in 50 of 59 pairs, and wrongly said 'wets' in 9 and 'does not wet' in 0, while guessing that metals alone are wetted gets 50. No nitride, silica or passivated face was among these. The search can miss a form's lowest cluster, and the slab, its mesh or a sheet's cell can be too small. A search of twice the effort from another seed, on 25 random pairs whose surface mostly stays intact, ended over 0.1 eV lower for 8 of 129 structures and as much higher for 1 (by at most 1.2 eV, or 11% of that one's binding against free atoms). It found 6 forms that the first hadn't, and missed 3. With a denser mesh (and a metal one layer thicker) or a wider sheet, the binding per atom of 12 clusters of four against free atoms moved by at most 0.09 eV (2%). Heaped less flat moved by at most 0.11 eV (10% of its mean size), but for one case whose new search missed the lowest heap, by 2.0 eV."], "members": [{"member": "2 atoms", "note": "Its own record lists doubts.", "PBEsol": 0.02, "RPBE": 0.05}, {"member": "3 atoms", "note": "Its own record lists doubts.", "PBEsol": 0.01, "RPBE": 0.03}, {"member": "4 atoms", "note": "Its own record lists doubts.", "PBEsol": -0.28, "RPBE": -0.16}, {"member": "5 atoms", "note": "Its own record lists doubts."}, {"member": "6 atoms", "note": "Its own record lists doubts.", "RPBE": 0.13}]}, {"quantity": "energy per atom over the bulk metal, in eV", "methods_and_checks": ["Slab DFT in our DFT code, on the lowest flat and heaped clusters that a search with learned potentials and DFT found. Each semilocal method relaxed those, and any hybrid's or VASP's values are single points. A positive binding is a gain. One that breaks or much stretches a bond of the slab counts as reacted, and is used only where no other was found, or where most clusters react. A cluster is heaped if an atom sits on top of others, or stands over 1.2 Å above one and clearly further from the slab, so an upright one counts. Any other is called flat, and can be tilted, puckered or even three-dimensional. Either may be a saddle. This method missed our own marks against measurements. In r²SCAN+rVV10, dimers' binding on metals had a median error of 47% (0.09 eV; always guessing the measured median gives 34%), too strong in 6 of 14, with the right sign in 10 of 11 changes over 0.1 eV. Lone atoms' binding, nearly all on metals, had a median error of 26% (0.53 eV; always guessing the measured median gives 15%), too strong in 21 of 26, with the right sign in 48 of 62 changes over 0.1 eV. Whether the flat cluster of six is the lower gave the observed wetting in 50 of 59 pairs, and wrongly said 'wets' in 9 and 'does not wet' in 0, while guessing that metals alone are wetted gets 50. No nitride, silica or passivated face was among these. The search can miss a form's lowest cluster, and the slab, its mesh or a sheet's cell can be too small. A search of twice the effort from another seed, on 25 random pairs whose surface mostly stays intact, ended over 0.1 eV lower for 8 of 129 structures and as much higher for 1 (by at most 1.2 eV, or 11% of that one's binding against free atoms). It found 6 forms that the first hadn't, and missed 3. With a denser mesh (and a metal one layer thicker) or a wider sheet, the binding per atom of 12 clusters of four against free atoms moved by at most 0.09 eV (2%). Heaped less flat moved by at most 0.11 eV (10% of its mean size), but for one case whose new search missed the lowest heap, by 2.0 eV."], "members": [{"member": "2 atoms", "note": "Its own record lists doubts.", "PBEsol": -0.78, "r²SCAN+rVV10": -0.83, "RPBE": -0.64}, {"member": "3 atoms", "note": "Its own record lists doubts.", "PBEsol": -0.79, "r²SCAN+rVV10": -0.84, "RPBE": -0.64}, {"member": "4 atoms", "note": "Its own record lists doubts.", "PBEsol": -0.71, "r²SCAN+rVV10": -0.77, "RPBE": -0.59}, {"member": "5 atoms", "note": "Its own record lists doubts.", "PBEsol": -0.74, "r²SCAN+rVV10": -0.81, "RPBE": -0.61}, {"member": "6 atoms", "note": "Its own record lists doubts.", "PBEsol": -0.76, "r²SCAN+rVV10": -0.83, "RPBE": -0.63}], "agreement": {"margin": 0.04, "all methods": {"on_each_member's_sign": {"agree": 5, "disagree": 0}, "on_each_pair's_order": {"agree": 2, "disagree": 0, "too_close_to_tell": 8}}, "r²SCAN+rVV10 against PBEsol": {"on_each_member's_sign": {"agree": 5, "disagree": 0}, "on_each_pair's_order": {"agree": 3, "disagree": 0, "too_close_to_tell": 7}, "mean_absolute_difference_as_percent_of_the_mean_size": 7.9, "mean_absolute_difference_in_changes_between_members_as_percent_of_their_mean_size": 30.0}, "RPBE against PBEsol": {"on_each_member's_sign": {"agree": 5, "disagree": 0}, "on_each_pair's_order": {"agree": 2, "disagree": 0, "too_close_to_tell": 8}, "mean_difference": 0.134, "mean_absolute_difference_as_percent_of_the_mean_size": 17.7, "mean_absolute_difference_in_changes_between_members_as_percent_of_their_mean_size": 35.0}}}, {"quantity": "heaped less flat, for the whole cluster (positive if flat is lower), in eV", "methods_and_checks": ["Slab DFT in our DFT code, on the lowest flat and heaped clusters that a search with learned potentials and DFT found. Each semilocal method relaxed those, and any hybrid's or VASP's values are single points. A positive binding is a gain. One that breaks or much stretches a bond of the slab counts as reacted, and is used only where no other was found, or where most clusters react. A cluster is heaped if an atom sits on top of others, or stands over 1.2 Å above one and clearly further from the slab, so an upright one counts. Any other is called flat, and can be tilted, puckered or even three-dimensional. Either may be a saddle. This method missed our own marks against measurements. In r²SCAN+rVV10, dimers' binding on metals had a median error of 47% (0.09 eV; always guessing the measured median gives 34%), too strong in 6 of 14, with the right sign in 10 of 11 changes over 0.1 eV. Lone atoms' binding, nearly all on metals, had a median error of 26% (0.53 eV; always guessing the measured median gives 15%), too strong in 21 of 26, with the right sign in 48 of 62 changes over 0.1 eV. Whether the flat cluster of six is the lower gave the observed wetting in 50 of 59 pairs, and wrongly said 'wets' in 9 and 'does not wet' in 0, while guessing that metals alone are wetted gets 50. No nitride, silica or passivated face was among these. The search can miss a form's lowest cluster, and the slab, its mesh or a sheet's cell can be too small. A search of twice the effort from another seed, on 25 random pairs whose surface mostly stays intact, ended over 0.1 eV lower for 8 of 129 structures and as much higher for 1 (by at most 1.2 eV, or 11% of that one's binding against free atoms). It found 6 forms that the first hadn't, and missed 3. With a denser mesh (and a metal one layer thicker) or a wider sheet, the binding per atom of 12 clusters of four against free atoms moved by at most 0.09 eV (2%). Heaped less flat moved by at most 0.11 eV (10% of its mean size), but for one case whose new search missed the lowest heap, by 2.0 eV."], "members": [{"member": "3 atoms", "note": "Its own record lists doubts.", "PBEsol": 1.86, "r²SCAN+rVV10": 1.9, "RPBE": 1.46}, {"member": "4 atoms", "note": "Its own record lists doubts.", "PBEsol": 1.28, "r²SCAN+rVV10": 1.34, "RPBE": 0.94}, {"member": "5 atoms", "note": "Its own record lists doubts.", "PBEsol": 1.2, "r²SCAN+rVV10": 1.28, "RPBE": 0.85}, {"member": "6 atoms", "note": "Its own record lists doubts.", "PBEsol": 1.29, "r²SCAN+rVV10": 1.31, "RPBE": 0.98}], "agreement": {"margin": 0.05, "all methods": {"on_each_member's_sign": {"agree": 4, "disagree": 0}, "on_each_pair's_order": {"agree": 4, "disagree": 0, "too_close_to_tell": 2}}, "r²SCAN+rVV10 against PBEsol": {"on_each_member's_sign": {"agree": 4, "disagree": 0}, "on_each_pair's_order": {"agree": 4, "disagree": 0, "too_close_to_tell": 2}, "mean_difference": 0.05, "mean_absolute_difference_as_percent_of_the_mean_size": 3.6, "mean_absolute_difference_in_changes_between_members_as_percent_of_their_mean_size": 10.1}, "RPBE against PBEsol": {"on_each_member's_sign": {"agree": 4, "disagree": 0}, "on_each_pair's_order": {"agree": 5, "disagree": 0, "too_close_to_tell": 1}, "mean_difference": -0.35, "mean_absolute_difference_as_percent_of_the_mean_size": 24.9, "mean_absolute_difference_in_changes_between_members_as_percent_of_their_mean_size": 14.1}}}]}